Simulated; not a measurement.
{"series": "Adsorption of the dimethylaminosilanes on a free sheet of graphene", "what_changes": "the number of amino groups", "about": "These values are gathered from the members' own records, and the series may have further members that aren't given here. A pair of members is compared in the methods that have both. The methods disagree on it if two put it in opposite orders, each by more than any stated margin, and it's otherwise too close to tell if one is within that margin. Signs are counted likewise. A percentage is null where the mean size is within the margin. Agreement between methods doesn't show that they're right.", "quantities": [{"quantity": "adsorption energy, in eV", "methods_and_checks": ["Plane-wave PAW DFT, with one adsorbate in a periodic slab's cell. A learned potential proposed the poses, r²SCAN+rVV10 relaxed the best, and the other functionals took its lowest structure, which they relaxed again on metals and left as it was elsewhere, so another form may be lower in them. Each value is for the lowest structure found in which the adsorbate stays whole, counted from the clean slab and the free adsorbate, and is negative for binding. A member that reacted in every start, or in effect in its lowest structure, is missing. Reactions weren't searched for and no barrier was calculated, so a member with no remark on a lower product may be only metastable too. Members can also differ in their cell, as each one's coverage shows, and unlike surfaces in their slab's thickness and in how fully they're ended."], "members": [{"member": "SiH4", "note": "0.8 per nm²; no bond to the surface; its class is unchecked against measurements", "r²SCAN+rVV10": -0.21, "rev-vdW-DF2": -0.21, "RPBE-D3": -0.2}, {"member": "SiH3(NMe2)", "note": "0.8 per nm²; no bond to the surface; its class is unchecked against measurements", "r²SCAN+rVV10": -0.46, "rev-vdW-DF2": -0.45, "RPBE-D3": -0.42}, {"member": "SiH(NMe2)3", "note": "0.8 per nm²; no bond to the surface; its class is unchecked against measurements", "r²SCAN+rVV10": -0.57, "rev-vdW-DF2": -0.54, "RPBE-D3": -0.57}], "agreement": {"margin": 0.05, "all methods": {"on_each_member's_sign": {"agree": 3, "disagree": 0}, "on_each_pair's_order": {"agree": 3, "disagree": 0}}, "rev-vdW-DF2 against r²SCAN+rVV10": {"on_each_member's_sign": {"agree": 3, "disagree": 0}, "on_each_pair's_order": {"agree": 3, "disagree": 0}, "mean_difference": 0.0133, "mean_absolute_difference_as_percent_of_the_mean_size": 3.2, "mean_absolute_difference_in_changes_between_members_as_percent_of_their_mean_size": 8.3}, "RPBE-D3 against r²SCAN+rVV10": {"on_each_member's_sign": {"agree": 3, "disagree": 0}, "on_each_pair's_order": {"agree": 3, "disagree": 0}, "mean_difference": 0.0167, "mean_absolute_difference_as_percent_of_the_mean_size": 4.0, "mean_absolute_difference_in_changes_between_members_as_percent_of_their_mean_size": 11.1}}}]}